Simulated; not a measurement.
{"subject": "Diffusion of Mo's own atoms along the coincidence interface of Mo(110) with Ta-terminated WC-type TaN(0001)", "series": ["Solutes and the host's own atoms diffusing along the coincidence interface of Mo(110) with Ta-terminated WC-type TaN(0001), in which the moving element changes", "Diffusion of the host's own atoms along interfaces of Mo (bcc), in which the liner or cap changes"], "method": "Plane-wave PAW r²SCAN, at a cutoff of 510 eV, with no spin–orbit coupling, zero-point energy, tunnelling or entropy. The periodic cell has 188 sites and one defect, 7.7 Å from its images. Its size is fixed, as are the atoms at its second interface, 13.5 Å away through the Mo and 11.1 Å on the other side. The perfect crystal's cell has 128 sites, and meshes that are about as dense. A learned potential proposed the defect's forms and the hops between them, some of several atoms at once, from 4.5 Å into the Mo, where heights are negative, to 1.0 Å beyond the interface. An optimiser of ours then relaxed on r²SCAN's forces the forms that might be lowest, and the forms and saddles of the lowest routes, aiming at 0.03 eV/Å, on 3 k-points and with a Gaussian smearing of 0.25 eV. Those runs had no spin. Each relaxed hop was traced from end to end, in steps that move no atom by more than about 1 Å, so a short one may have no points but its ends and its top. No frequencies were calculated. Each energy is a single point on 23 k-points, with a search for lower electronic states, extrapolated from a smearing of 0.15 eV. There the program solves a few k-points and interpolates to the rest, and the search's trials take a coarser mesh. The other methods are such single points on r²SCAN's deciding structures, on 23 k-points, scaled to their own volume of Mo: PBEsol (480 eV, lengths × 0.9932) and RPBE (480 eV, lengths × 1.008). Lengths, charges and moments are r²SCAN's. A route is a chain of hops that carries the defect on without end, at least partly along the named direction, and its migration barrier is its highest point over that defect's lowest form. An activation energy adds the cost of forming that defect, with the host's atoms taken from or given to the perfect crystal.", "known_errors": "In random cases without a gap, a second search, twice as hard and on another potential, changed the easiest direction's value by 0.03 eV on average (2% of the mean value), and by over 0.1 eV in 4 of 32, and the other direction's by 0.02 eV on average (1% of the mean value), and by over 0.1 eV in 3 of 32. In tests, mostly of metals' grain boundaries, a new search in a cell of about twice the area changed the easiest direction's value by 0.15 eV on average (8% of the mean value), and by over 0.1 eV in 7 of 12, and the other direction's by 0.13 eV on average (6% of the mean value), and by over 0.1 eV in 3 of 11. One ordered boundary or interface at 0 K isn't a real one, which is more disordered and has many routes.", "lab_check": "This sort missed its lab check, of activation energies along wires' interfaces. Differences between liners or caps were off by 0.39 eV, or 128% of their measured size. Real liners and caps are often amorphous, and ours are crystals.", "clean_interface": {"method": "r²SCAN", "surface_cells_of_wire_and_partner": [15, 14], "angle_between_their_shortest_lattice_vectors_deg": 0.4, "wire_strain_percent": 0, "partner_principal_strains_percent": [1.4, -0.7], "wire_thickness_A": 13.5, "partner_thickness_A": 11.0, "wire_atoms_in_a_full_layer": 15, "wire_atoms_added_at_the_interface": 0, "wires_outer_layers": [{"atoms": 15, "spacing_from_the_partners_first_layer_A": 2.37}], "pairs_across_the_interface": {"Mo-N": {"shortest_A": 3.87}, "Mo-Ta": {"shortest_A": 2.72, "within_3.89_A": {"pairs_per_nm2": 53.2, "mean_A": 3.09}}}, "work_of_separation_J_m2": 5.8, "work_of_parting_one_layer_within_the_wire_J_m2": 6.04, "found_by": "learned potentials' searches over translations and the number of the wire's atoms, with the lowest forms relaxed in r²SCAN. The orientation and termination were chosen, and the interface was kept sharp."}, "doubts": ["Some of these results are doubtful; see the notes after them."], "in_the_perfect_crystal": [{"defect": "the Mo vacancy", "searched": {"PET-MAD": {"starts": 5, "forms": 1, "paths": 2}, "r²SCAN": {"forms": 1, "paths": 1}}, "forms": [{"form": "A", "emptiest_Mo_site_before_it_was_emptied": {"neighbours_A": {"Mo": [2.73, 2.73, 2.73, 2.73, 2.73, 2.73, 2.73, 2.73, 3.15, 3.15, 3.15, 3.15, 3.15, 3.15]}, "next_atom_beyond_those_A": 4.46, "Voronoi_volume_A3": 15.6}, "nearest_atom_to_that_site_now_A": 2.71, "over_the_lowest_form_eV": {"r²SCAN": 0.0}}], "formation_energy_eV": {"r²SCAN": 3.06, "PBEsol": 2.98, "RPBE": 2.76}, "main_hops": [{"hop": 1, "between_forms": ["A", "A"], "atoms_that_move_A": [["Mo", 2.7]], "Mo_at_the_top": {"neighbours_A": {"Mo": [2.65, 2.65, 2.66, 2.69, 2.69, 2.69]}, "next_atom_beyond_those_A": 3.26, "Voronoi_volume_A3": 19.3, "Bader_charge_e": 0.13}, "top_over_its_two_ends_eV": {"r²SCAN": [1.35, 1.35]}, "top_over_the_lowest_form_eV": {"r²SCAN": 1.35}}], "lowest_route_in_any_direction": {"hops_in_a_repeat": 1, "repeat_A": 2.74, "highest_hop": 1, "migration_barrier_eV": {"r²SCAN": 1.35, "PBEsol": 1.25, "RPBE": 1.19}}}, {"defect": "the Mo interstitial", "searched": {"PET-MAD": {"starts": 39, "forms": 3, "paths": 282}, "r²SCAN": {"forms": 3, "paths": 7, "further_tops_looked_at": 23}}, "forms": [{"form": "A", "Mo_atom_farthest_off_a_site": {"neighbours_A": {"Mo": [2.22, 2.28, 2.49, 2.63, 2.63, 2.77, 2.78]}, "next_atom_beyond_those_A": 3.04, "Voronoi_volume_A3": 13.9, "from_the_nearest_Mo_site_A": 1.11, "Bader_charge_e": -0.23}, "host_atoms_well_off_their_sites": 2, "over_the_lowest_form_eV": {"r²SCAN": 0.0}}, {"form": "B", "Mo_atom_farthest_off_a_site": {"neighbours_A": {"Mo": [2.22, 2.28, 2.49, 2.63, 2.63, 2.77, 2.77]}, "next_atom_beyond_those_A": 3.03, "Voronoi_volume_A3": 13.9, "from_the_nearest_Mo_site_A": 1.11, "Bader_charge_e": -0.23}, "host_atoms_well_off_their_sites": 2, "over_the_lowest_form_eV": {"r²SCAN": 0.0}}], "formation_energy_eV": {"r²SCAN": 7.97, "PBEsol": 7.82, "RPBE": 7.41}, "main_hops": [{"hop": 1, "between_forms": ["A", "B"], "atoms_that_move_A": [["Mo", 0.72]], "Mo_at_the_top": {"neighbours_A": {"Mo": [2.25, 2.25, 2.54, 2.54, 2.7, 2.7, 2.85, 2.86]}, "next_atom_beyond_those_A": 3.25, "Voronoi_volume_A3": 13.9, "Bader_charge_e": -0.25}, "top_over_its_two_ends_eV": {"r²SCAN": [0.07, 0.07]}, "top_over_the_lowest_form_eV": {"r²SCAN": 0.07}}], "lowest_route_in_any_direction": {"hops_in_a_repeat": 2, "repeat_A": 5.46, "highest_hop": 1, "migration_barrier_eV": {"r²SCAN": 0.07, "PBEsol": 0.05, "RPBE": 0.06}}}], "at_the_interface": [{"defect": "the Mo vacancy", "searched": {"PET-MAD": {"starts": 62, "forms": 33, "paths": 109}, "r²SCAN": {"forms": 13, "paths": 9, "further_tops_looked_at": 9}}, "forms": [{"form": "A", "emptiest_Mo_site_before_it_was_emptied": {"height_A": -1.23, "neighbours_A": {"Mo": [2.67, 2.69, 2.69, 2.72, 2.74, 2.76, 3.13, 3.14, 3.19, 3.22], "Ta": [2.76, 3.04, 3.13]}, "next_atom_beyond_those_A": 3.89, "Voronoi_volume_A3": 16.3}, "nearest_atom_to_that_site_now_A": 2.55, "over_the_lowest_form_eV": {"r²SCAN": 0.0}}, {"form": "B", "emptiest_Mo_site_before_it_was_emptied": {"height_A": -1.21, "neighbours_A": {"Mo": [2.66, 2.69, 2.71, 2.73, 2.75, 2.75, 3.12, 3.15, 3.15, 3.23], "Ta": [2.75, 2.99, 3.14]}, "next_atom_beyond_those_A": 4.01, "Voronoi_volume_A3": 16.2}, "nearest_atom_to_that_site_now_A": 2.61, "over_the_lowest_form_eV": {"r²SCAN": 0.01}}, {"form": "C", "emptiest_Mo_site_before_it_was_emptied": {"height_A": -1.21, "neighbours_A": {"Mo": [2.69, 2.71, 2.73, 2.74, 2.75, 2.75, 3.13, 3.16, 3.19, 3.23], "Ta": [2.77, 2.93, 3.28]}, "next_atom_beyond_those_A": 3.66, "Voronoi_volume_A3": 16.5}, "nearest_atom_to_that_site_now_A": 2.43, "over_the_lowest_form_eV": {"r²SCAN": 0.09}}, {"form": "D", "emptiest_Mo_site_before_it_was_emptied": {"height_A": -1.18, "neighbours_A": {"Mo": [2.67, 2.71, 2.74, 2.74, 2.75, 2.77, 3.11, 3.12, 3.18, 3.19], "Ta": [2.73, 2.89, 3.21]}, "next_atom_beyond_those_A": 3.79, "Voronoi_volume_A3": 16.2}, "nearest_atom_to_that_site_now_A": 2.58, "over_the_lowest_form_eV": {"r²SCAN": 0.1}}, {"form": "E", "emptiest_Mo_site_before_it_was_emptied": {"height_A": -1.21, "neighbours_A": {"Mo": [2.67, 2.7, 2.71, 2.71, 2.73, 2.76, 3.11, 3.11, 3.16, 3.18], "Ta": [2.78, 2.93, 3.17]}, "next_atom_beyond_those_A": 3.89, "Voronoi_volume_A3": 16.1}, "nearest_atom_to_that_site_now_A": 2.57, "over_the_lowest_form_eV": {"r²SCAN": 0.21}}, {"form": "F", "emptiest_Mo_site_before_it_was_emptied": {"height_A": -3.46, "neighbours_A": {"Mo": [2.7, 2.7, 2.72, 2.72, 2.73, 2.74, 2.75, 2.77, 3.12, 3.13, 3.13, 3.14, 3.17, 3.17]}, "next_atom_beyond_those_A": 4.41, "Voronoi_volume_A3": 15.6}, "nearest_atom_to_that_site_now_A": 2.68, "over_the_lowest_form_eV": {"r²SCAN": 0.24}}, {"form": "G", "emptiest_Mo_site_before_it_was_emptied": {"height_A": -1.15, "neighbours_A": {"Mo": [2.69, 2.72, 2.74, 2.75, 2.77, 2.78, 3.09, 3.14, 3.15, 3.19], "Ta": [2.72, 2.83, 3.26]}, "next_atom_beyond_those_A": 3.62, "Voronoi_volume_A3": 16.2}, "nearest_atom_to_that_site_now_A": 2.59, "over_the_lowest_form_eV": {"r²SCAN": 0.24}}, {"form": "H", "emptiest_Mo_site_before_it_was_emptied": {"height_A": -1.21, "neighbours_A": {"Mo": [2.7, 2.71, 2.72, 2.72, 2.76, 2.77, 3.14, 3.15, 3.19, 3.2], "Ta": [2.81, 2.88, 3.3]}, "next_atom_beyond_those_A": 3.65, "Voronoi_volume_A3": 16.5}, "nearest_atom_to_that_site_now_A": 2.45, "over_the_lowest_form_eV": {"r²SCAN": 0.26}}, {"form": "I", "emptiest_Mo_site_before_it_was_emptied": {"height_A": -1.19, "neighbours_A": {"Mo": [2.71, 2.72, 2.73, 2.75, 2.75, 2.77, 3.15, 3.16, 3.19, 3.22], "Ta": [2.81, 2.85, 3.45, 3.45]}, "next_atom_beyond_those_A": 3.94, "Voronoi_volume_A3": 16.6}, "nearest_atom_to_that_site_now_A": 2.36, "over_the_lowest_form_eV": {"r²SCAN": 0.27}}, {"form": "J", "emptiest_Mo_site_before_it_was_emptied": {"height_A": -1.14, "neighbours_A": {"Mo": [2.71, 2.72, 2.75, 2.75, 2.77, 2.78, 3.08, 3.09, 3.16, 3.18], "Ta": [2.77, 2.77, 3.33, 3.45]}, "next_atom_beyond_those_A": 3.88, "Voronoi_volume_A3": 16.2}, "nearest_atom_to_that_site_now_A": 2.67, "over_the_lowest_form_eV": {"r²SCAN": 0.52}}], "formation_energy_eV": {"r²SCAN": 2.88, "PBEsol": 2.84, "RPBE": 2.62}, "main_hops": [{"hop": 1, "between_forms": ["A", "B"], "atoms_that_move_A": [["Mo", 2.47]], "Mo_at_the_top": {"height_A": -1.13, "neighbours_A": {"Mo": [2.6, 2.7, 2.74, 2.76], "Ta": [2.73, 2.85]}, "next_atom_beyond_those_A": 3.15, "Voronoi_volume_A3": 19.9, "Bader_charge_e": -0.06}, "top_over_its_two_ends_eV": {"r²SCAN": [0.92, 0.91]}, "top_over_the_lowest_form_eV": {"r²SCAN": 0.92}}, {"hop": 2, "between_forms": ["B", "D"], "atoms_that_move_A": [["Mo", 2.53]], "Mo_at_the_top": {"height_A": -1.14, "neighbours_A": {"Mo": [2.59, 2.7, 2.74, 2.77, 3.23, 3.26], "Ta": [2.73, 2.87, 3.1]}, "next_atom_beyond_those_A": 3.47, "Voronoi_volume_A3": 19.8, "Bader_charge_e": -0.07}, "top_over_its_two_ends_eV": {"r²SCAN": [0.98, 0.89]}, "top_over_the_lowest_form_eV": {"r²SCAN": 0.99}}, {"hop": 3, "between_forms": ["A", "G"], "atoms_that_move_A": [["Mo", 2.62]], "Mo_at_the_top": {"height_A": -1.16, "neighbours_A": {"Mo": [2.55, 2.62, 2.75, 2.8, 3.05], "Ta": [2.63, 3.06, 3.19]}, "next_atom_beyond_those_A": 3.37, "Voronoi_volume_A3": 19.5, "Bader_charge_e": -0.04}, "top_over_its_two_ends_eV": {"r²SCAN": [1.06, 0.82]}, "top_over_the_lowest_form_eV": {"r²SCAN": 1.06}}, {"hop": 4, "between_forms": ["G", "D"], "atoms_that_move_A": [["Mo", 2.6]], "Mo_at_the_top": {"height_A": -1.14, "neighbours_A": {"Mo": [2.57, 2.71, 2.74, 2.76, 3.2, 3.27], "Ta": [2.73, 2.9, 3.05]}, "next_atom_beyond_those_A": 3.47, "Voronoi_volume_A3": 19.7, "Bader_charge_e": -0.07}, "top_over_its_two_ends_eV": {"r²SCAN": [0.89, 1.04]}, "top_over_the_lowest_form_eV": {"r²SCAN": 1.13}}, {"hop": 5, "between_forms": ["E", "J"], "atoms_that_move_A": [["Mo", 2.62]], "Mo_at_the_top": {"height_A": -1.16, "neighbours_A": {"Mo": [2.57, 2.68, 2.73, 2.76, 3.08], "Ta": [2.67, 3.01, 3.15]}, "next_atom_beyond_those_A": 3.32, "Voronoi_volume_A3": 19.6, "Bader_charge_e": -0.01}, "top_over_its_two_ends_eV": {"r²SCAN": [1.02, 0.71]}, "top_over_the_lowest_form_eV": {"r²SCAN": 1.24}}, {"hop": 6, "between_forms": ["E", "H"], "atoms_that_move_A": [["Mo", 2.61]], "Mo_at_the_top": {"height_A": -1.15, "neighbours_A": {"Mo": [2.56, 2.63, 2.75, 2.84, 3.05], "Ta": [2.6, 3.14, 3.15]}, "next_atom_beyond_those_A": 3.33, "Voronoi_volume_A3": 19.6, "Bader_charge_e": -0.02}, "top_over_its_two_ends_eV": {"r²SCAN": [1.07, 1.03]}, "top_over_the_lowest_form_eV": {"r²SCAN": 1.28}}, {"hop": 7, "between_forms": ["I", "B"], "atoms_that_move_A": [["Mo", 2.67]], "Mo_at_the_top": {"height_A": -1.16, "neighbours_A": {"Mo": [2.54, 2.58, 2.74, 2.86, 3.03], "Ta": [2.6, 3.16, 3.19]}, "next_atom_beyond_those_A": 3.32, "Voronoi_volume_A3": 19.5, "Bader_charge_e": -0.04}, "top_over_its_two_ends_eV": {"r²SCAN": [1.1, 1.36]}, "top_over_the_lowest_form_eV": {"r²SCAN": 1.37}}, {"hop": 8, "between_forms": ["G", "J"], "atoms_that_move_A": [["Mo", 2.7]], "Mo_at_the_top": {"height_A": -1.18, "neighbours_A": {"Mo": [2.62, 2.63, 2.69, 2.79, 3.07, 3.17], "Ta": [2.81, 2.84, 3.14]}, "next_atom_beyond_those_A": 3.53, "Voronoi_volume_A3": 19.5, "Bader_charge_e": -0.04}, "top_over_its_two_ends_eV": {"r²SCAN": [1.13, 0.85]}, "top_over_the_lowest_form_eV": {"r²SCAN": 1.37}}], "lowest_route_along_[-111]": {"hops_in_a_repeat": 7, "repeat_A": {"[-111]": 13.64, "[1-12]": 7.72}, "highest_hop": 8, "migration_barrier_eV": {"r²SCAN": 1.37, "PBEsol": 1.3, "RPBE": 1.25}}, "lowest_route_along_[1-12]": {"hops_in_a_repeat": 4, "repeat_A": {"[-111]": 0.0, "[1-12]": 7.72}, "highest_hop": 4, "migration_barrier_eV": {"r²SCAN": 1.13, "PBEsol": 1.02, "RPBE": 0.98}}}, {"defect": "the Mo interstitial", "searched": {"PET-MAD": {"starts": 284, "forms": 45, "paths": 485}, "r²SCAN": {"forms": 16, "paths": 9, "further_tops_looked_at": 14}}, "forms": [{"form": "A", "Mo_atom_farthest_off_a_site": {"height_A": -1.25, "neighbours_A": {"Mo": [2.26, 2.32, 2.54, 2.6]}, "next_atom_beyond_those_A": 2.87, "Voronoi_volume_A3": 14.8, "from_the_nearest_Mo_site_A": 1.18, "Bader_charge_e": -0.25}, "host_atoms_well_off_their_sites": 2, "over_the_lowest_form_eV": {"r²SCAN": 0.0}}, {"form": "B", "Mo_atom_farthest_off_a_site": {"height_A": -0.98, "neighbours_A": {"Mo": [2.26, 2.32]}, "next_atom_beyond_those_A": 2.61, "Voronoi_volume_A3": 14.8, "from_the_nearest_Mo_site_A": 1.21, "Bader_charge_e": -0.42}, "host_atoms_well_off_their_sites": 2, "over_the_lowest_form_eV": {"r²SCAN": 0.03}}, {"form": "C", "Mo_atom_farthest_off_a_site": {"height_A": -1.16, "neighbours_A": {"Mo": [2.22, 2.3, 2.51, 2.63], "Ta": [2.79]}, "next_atom_beyond_those_A": 2.89, "Voronoi_volume_A3": 14.6, "from_the_nearest_Mo_site_A": 1.18, "Bader_charge_e": -0.35}, "host_atoms_well_off_their_sites": 2, "over_the_lowest_form_eV": {"r²SCAN": 0.05}}, {"form": "D", "Mo_atom_farthest_off_a_site": {"height_A": -0.77, "neighbours_A": {"Mo": [2.31, 2.34, 2.43, 2.48, 2.72], "Ta": [2.57, 2.59]}, "next_atom_beyond_those_A": 3.12, "Voronoi_volume_A3": 13.6, "from_the_nearest_Mo_site_A": 1.4, "Bader_charge_e": -0.69}, "host_atoms_well_off_their_sites": 2, "over_the_lowest_form_eV": {"r²SCAN": 0.17}}, {"form": "E", "Mo_atom_farthest_off_a_site": {"height_A": -1.24, "neighbours_A": {"Mo": [2.26, 2.31, 2.52, 2.61, 2.83]}, "next_atom_beyond_those_A": 2.89, "Voronoi_volume_A3": 14.7, "from_the_nearest_Mo_site_A": 1.28, "Bader_charge_e": -0.28}, "host_atoms_well_off_their_sites": 2, "over_the_lowest_form_eV": {"r²SCAN": 0.21}}, {"form": "F", "Mo_atom_farthest_off_a_site": {"height_A": -0.76, "neighbours_A": {"Mo": [2.31, 2.33, 2.45, 2.45, 2.72], "Ta": [2.56, 2.6]}, "next_atom_beyond_those_A": 3.14, "Voronoi_volume_A3": 13.4, "from_the_nearest_Mo_site_A": 1.57, "Bader_charge_e": -0.74}, "host_atoms_well_off_their_sites": 1, "over_the_lowest_form_eV": {"r²SCAN": 0.22}}, {"form": "G", "Mo_atom_farthest_off_a_site": {"height_A": -1.26, "neighbours_A": {"Mo": [2.25, 2.31, 2.52, 2.6, 2.84]}, "next_atom_beyond_those_A": 2.86, "Voronoi_volume_A3": 14.7, "from_the_nearest_Mo_site_A": 1.37, "Bader_charge_e": -0.23}, "host_atoms_well_off_their_sites": 3, "over_the_lowest_form_eV": {"r²SCAN": 0.23}}, {"form": "H", "Mo_atom_farthest_off_a_site": {"height_A": -0.76, "neighbours_A": {"Mo": [2.32, 2.33, 2.41, 2.48, 2.71], "Ta": [2.56, 2.61]}, "next_atom_beyond_those_A": 3.14, "Voronoi_volume_A3": 13.5, "from_the_nearest_Mo_site_A": 1.55, "Bader_charge_e": -0.73}, "host_atoms_well_off_their_sites": 2, "over_the_lowest_form_eV": {"r²SCAN": 0.23}}, {"form": "I", "Mo_atom_farthest_off_a_site": {"height_A": -0.82, "neighbours_A": {"Mo": [2.34, 2.37, 2.39, 2.51, 2.7], "Ta": [2.6, 2.63]}, "next_atom_beyond_those_A": 3.12, "Voronoi_volume_A3": 13.9, "from_the_nearest_Mo_site_A": 1.25, "Bader_charge_e": -0.63}, "host_atoms_well_off_their_sites": 2, "over_the_lowest_form_eV": {"r²SCAN": 0.29}}, {"form": "J", "Mo_atom_farthest_off_a_site": {"height_A": -1.23, "neighbours_A": {"Mo": [2.26, 2.31, 2.51, 2.63, 2.81]}, "next_atom_beyond_those_A": 2.89, "Voronoi_volume_A3": 14.7, "from_the_nearest_Mo_site_A": 1.19, "Bader_charge_e": -0.29}, "host_atoms_well_off_their_sites": 2, "over_the_lowest_form_eV": {"r²SCAN": 0.44}}, {"form": "K", "Mo_atom_farthest_off_a_site": {"height_A": -1.21, "neighbours_A": {"Mo": [2.3, 2.33, 2.52, 2.66, 2.79, 2.81], "Ta": [2.86]}, "next_atom_beyond_those_A": 2.92, "Voronoi_volume_A3": 14.7, "from_the_nearest_Mo_site_A": 1.18, "Bader_charge_e": -0.31}, "host_atoms_well_off_their_sites": 2, "over_the_lowest_form_eV": {"r²SCAN": 0.69}}, {"form": "L", "Mo_atom_farthest_off_a_site": {"height_A": -1.23, "neighbours_A": {"Mo": [2.29, 2.33, 2.51, 2.64, 2.79, 2.8], "Ta": [2.84]}, "next_atom_beyond_those_A": 2.98, "Voronoi_volume_A3": 14.7, "from_the_nearest_Mo_site_A": 1.19, "Bader_charge_e": -0.27}, "host_atoms_well_off_their_sites": 2, "over_the_lowest_form_eV": {"r²SCAN": 0.71}}], "formation_energy_eV": {"r²SCAN": 5.35, "PBEsol": 5.32, "RPBE": 5.06}, "main_hops": [{"hop": 1, "between_forms": ["C", "A"], "atoms_that_move_A": [["Mo", 0.7]], "Mo_at_the_top": {"height_A": -1.16, "neighbours_A": {"Mo": [2.22, 2.3, 2.51, 2.63], "Ta": [2.79]}, "next_atom_beyond_those_A": 2.89, "Voronoi_volume_A3": 14.6, "Bader_charge_e": -0.35}, "top": "Its higher end, as no barrier was found between the two.", "top_over_its_two_ends_eV": {"r²SCAN": [0.0, 0.05]}, "top_over_the_lowest_form_eV": {"r²SCAN": 0.05}}, {"hop": 2, "between_forms": ["H", "A"], "atoms_that_move_A": [["Mo", 1.17], ["Mo", 0.87], ["Mo", 0.86]], "Mo_at_the_top": {"height_A": -0.96, "neighbours_A": {"Mo": [2.23, 2.36, 2.38]}, "next_atom_beyond_those_A": 2.62, "Voronoi_volume_A3": 14.3, "Bader_charge_e": -0.48}, "top_over_its_two_ends_eV": {"r²SCAN": [0.11, 0.34]}, "top_over_the_lowest_form_eV": {"r²SCAN": 0.34}}, {"hop": 3, "between_forms": ["C", "H"], "atoms_that_move_A": [["Mo", 1.76], ["Mo", 1.31], ["Mo", 1.22], ["Mo", 1.09]], "Mo_at_the_top": {"height_A": -1.19, "neighbours_A": {"Mo": [2.23, 2.38, 2.48, 2.58, 2.73], "Ta": [2.86]}, "next_atom_beyond_those_A": 3.0, "Voronoi_volume_A3": 14.8, "Bader_charge_e": -0.28}, "top_over_its_two_ends_eV": {"r²SCAN": [0.37, 0.18]}, "top_over_the_lowest_form_eV": {"r²SCAN": 0.42}}, {"hop": 4, "between_forms": ["E", "K"], "atoms_that_move_A": [["Mo", 1.07], ["Mo", 1.0], ["Mo", 0.98]], "Mo_at_the_top": {"height_A": -1.04, "neighbours_A": {"Mo": [2.3, 2.4, 2.63, 2.68, 2.72], "Ta": [2.67, 2.84]}, "next_atom_beyond_those_A": 3.01, "Voronoi_volume_A3": 15.0, "Bader_charge_e": -0.32}, "top": "Its higher end, as no barrier was found between the two.", "top_over_its_two_ends_eV": {"r²SCAN": [0.48, 0.0]}, "top_over_the_lowest_form_eV": {"r²SCAN": 0.69}}, {"hop": 5, "between_forms": ["G", "L"], "atoms_that_move_A": [["Mo", 1.14], ["Mo", 1.06], ["Mo", 1.05], ["Mo", 0.84], ["Mo", 0.82]], "Mo_at_the_top": {"height_A": -1.02, "neighbours_A": {"Mo": [2.29, 2.4, 2.62, 2.66, 2.73], "Ta": [2.63, 2.86]}, "next_atom_beyond_those_A": 3.03, "Voronoi_volume_A3": 15.0, "Bader_charge_e": -0.32}, "top": "Its higher end, as no barrier was found between the two.", "top_over_its_two_ends_eV": {"r²SCAN": [0.48, 0.0]}, "top_over_the_lowest_form_eV": {"r²SCAN": 0.71}}, {"hop": 6, "between_forms": ["G", "H"], "atoms_that_move_A": [["Mo", 1.51], ["Mo", 1.46], ["Mo", 0.88], ["Mo", 0.83]], "Mo_at_the_top": {"height_A": -0.99, "neighbours_A": {"Mo": [2.26, 2.32, 2.38]}, "next_atom_beyond_those_A": 2.64, "Voronoi_volume_A3": 14.4, "Bader_charge_e": -0.43}, "top_over_its_two_ends_eV": {"r²SCAN": [0.54, 0.54]}, "top_over_the_lowest_form_eV": {"r²SCAN": 0.77}}, {"hop": 7, "between_forms": ["L", "K"], "atoms_that_move_A": [["Mo", 1.34], ["Mo", 1.24], ["Mo", 1.23], ["Mo", 0.91], ["Mo", 0.9]], "Mo_at_the_top": {"height_A": -1.04, "neighbours_A": {"Mo": [2.34, 2.35, 2.61, 2.63, 2.8, 2.82], "Ta": [2.74, 2.76]}, "next_atom_beyond_those_A": 3.35, "Voronoi_volume_A3": 14.9, "Bader_charge_e": -0.36}, "top_over_its_two_ends_eV": {"r²SCAN": [0.14, 0.16]}, "top_over_the_lowest_form_eV": {"r²SCAN": 0.85}}], "lowest_route_along_[-111]": {"hops_in_a_repeat": 6, "repeat_A": {"[-111]": 13.64, "[1-12]": 15.43}, "highest_hop": 7, "migration_barrier_eV": {"r²SCAN": 0.85, "PBEsol": 0.81, "RPBE": 0.78}}, "lowest_route_along_[1-12]": {"hops_in_a_repeat": 3, "repeat_A": {"[-111]": 0.0, "[1-12]": 7.72}, "highest_hop": 3, "migration_barrier_eV": {"r²SCAN": 0.42, "PBEsol": 0.44, "RPBE": 0.39}}}], "result": {"in the perfect crystal": {"carried_in_r²SCAN_by": "the Mo vacancy", "activation_energy_eV": {"r²SCAN": 4.41, "PBEsol": 4.23, "RPBE": 3.96}}, "along [-111]": {"carried_in_r²SCAN_by": "the Mo vacancy", "activation_energy_eV": {"r²SCAN": 4.25, "PBEsol": 4.14, "RPBE": 3.88}}, "along [1-12]": {"carried_in_r²SCAN_by": "the Mo vacancy", "activation_energy_eV": {"r²SCAN": 4.01, "PBEsol": 3.86, "RPBE": 3.61}}, "easiest_direction_less_the_perfect_crystal_eV": {"r²SCAN": -0.4, "PBEsol": -0.37, "RPBE": -0.35}, "agreement": "The methods agree on the sign. In r²SCAN, PBEsol and RPBE the activation energy is lower along the interface. They span 0.05 eV, or 13% of the largest.", "log10_rates": {"about": "The common logarithm of (kT/h) exp(−E/kT), per second, with that activation energy as E. The prefactor is assumed, and entropies and correlation are left out, so it may be off by a few powers of ten.", "at_100_C": {"easiest direction": {"r²SCAN": -41.3, "PBEsol": -39.2, "RPBE": -35.9, "spread": 5.4}, "perfect crystal": {"r²SCAN": -46.7, "PBEsol": -44.2, "RPBE": -40.6, "spread": 6.1}}, "at_400_C": {"easiest direction": {"r²SCAN": -16.9, "PBEsol": -15.8, "RPBE": -13.9, "spread": 3.0}, "perfect crystal": {"r²SCAN": -19.9, "PBEsol": -18.5, "RPBE": -16.5, "spread": 3.4}}}}, "structures": {"of": "the Mo vacancy, at the interface, relaxed in r²SCAN", "cell_A": [[0.0, 7.7175, 0.0], [-13.6428, 0.0, 0.0], [-0.8689, -1.413, 24.5561]], "interface_at_z_A": 12.28, "symbols": "N N N N N N N N N N N N N N Ta Ta Ta Ta Ta Ta Ta Ta Ta Ta Ta Ta Ta Ta Mo Mo Mo Mo Mo Mo Mo Mo Mo Mo Mo Mo Mo Mo Mo Ta Ta Ta Ta Ta Ta Ta Ta Ta Ta Ta Ta Ta Ta N N N N N N N N N N N N N N Ta Ta Ta Ta Ta Ta Ta Ta Ta Ta Ta Ta Ta Ta N N N N N N N N N N N N N N Ta Ta Ta Ta Ta Ta Ta Ta Ta Ta Ta Ta Ta Ta Mo Mo Mo Mo Mo Mo Mo Mo Mo Mo Mo Mo Mo Mo Mo Mo Mo Mo Mo Mo Mo Mo Mo Mo Mo Mo Mo Mo Mo Mo Mo Mo Mo Mo Mo Mo Mo Mo Mo Mo Mo Mo Mo Mo Mo Mo Mo Mo Mo Mo Mo Mo Mo Mo Mo Mo Mo Mo Mo Mo Mo Mo Mo Mo Mo Mo Mo Mo Mo Mo Mo Mo Mo Mo", "lowest_form_A": [[12.66, -4.96, 20.65], [9.75, -4.38, 20.65], [6.84, -3.89, 20.66], [3.92, -3.42, 20.68], [0.98, -2.83, 20.67], [11.69, -2.18, 20.65], [8.79, -1.64, 20.65], [5.87, -8.88, 20.66], [2.94, -8.38, 20.68], [0.0, -7.75, 20.65], [10.72, -7.13, 20.65], [7.82, -6.62, 20.65], [4.9, -6.15, 20.67], [1.96, -5.61, 20.68], [12.35, -6.58, 22.11], [9.42, -5.96, 22.14], [6.52, -5.57, 22.13], [3.61, -5.16, 22.14], [0.66, -4.51, 22.12], [11.37, -3.78, 22.12], [8.45, -3.24, 22.14], [5.56, -2.87, 22.14], [2.63, -2.4, 22.14], [-0.32, -1.69, 22.12], [10.4, -8.71, 22.13], [7.48, -8.26, 22.13], [4.59, -7.88, 22.14], [1.64, -7.33, 22.13], [1.03, -1.68, 24.53], [0.11, -6.86, 24.51], [-0.8, -4.3, 24.51], [3.75, -1.59, 24.49], [2.85, -6.74, 24.52], [1.95, -4.21, 24.54], [6.5, -1.71, 24.45], [5.58, -6.8, 24.46], [4.66, -4.19, 24.46], [9.23, -1.82, 24.5], [8.32, -6.94, 24.47], [7.41, -4.33, 24.46], [11.92, -1.76, 24.55], [11.88, -5.52, 0.0], [10.12, -4.39, 24.54], [12.37, -6.66, 13.46], [9.43, -5.96, 13.45], [6.51, -5.52, 13.46], [3.61, -5.14, 13.45], [0.67, -4.56, 13.47], [11.38, -3.83, 13.47], [8.45, -3.21, 13.45], [5.54, -2.83, 13.46], [2.64, -2.39, 13.44], [-0.27, -1.77, 13.4], [10.4, -1.02, 13.45], [7.48, -8.22, 13.45], [4.58, -7.85, 13.45], [1.65, -7.35, 13.46], [12.67, -4.99, 14.93], [9.76, -4.38, 14.94], [6.84, -3.87, 14.94], [3.92, -3.4, 14.92], [1.0, -2.87, 14.91], [11.72, -2.2, 14.92], [8.79, -1.63, 14.93], [5.87, -1.15, 14.93], [2.96, -8.38, 14.92], [0.01, -7.78, 14.91], [10.72, -7.15, 14.93], [7.82, -6.61, 14.93], [4.9, -6.14, 14.93], [1.97, -5.62, 14.92], [12.36, -6.65, 16.34], [9.43, -6.07, 16.35], [6.51, -5.54, 16.35], [3.59, -5.04, 16.35], [0.66, -4.48, 16.35], [11.38, -3.87, 16.35], [8.46, -3.31, 16.35], [5.54, -2.81, 16.35], [2.62, -2.28, 16.34], [-0.31, -1.7, 16.33], [10.41, -1.11, 16.34], [7.49, -8.29, 16.35], [4.56, -7.78, 16.35], [1.64, -7.24, 16.34], [12.68, -4.99, 17.79], [9.76, -4.41, 17.79], [6.84, -3.89, 17.8], [3.91, -3.38, 17.8], [0.99, -2.81, 17.79], [11.71, -2.22, 17.79], [8.79, -1.66, 17.79], [5.86, -1.15, 17.8], [2.94, -8.34, 17.8], [0.01, -7.76, 17.79], [10.73, -7.17, 17.79], [7.81, -6.64, 17.79], [4.89, -6.13, 17.8], [1.96, -5.58, 17.79], [12.35, -6.64, 19.23], [9.43, -6.06, 19.24], [6.51, -5.55, 19.24], [3.59, -5.04, 19.24], [0.66, -4.46, 19.24], [11.38, -3.86, 19.23], [8.46, -3.32, 19.24], [5.54, -2.81, 19.24], [2.61, -2.28, 19.24], [-0.31, -1.69, 19.23], [10.4, -8.82, 19.23], [7.48, -8.29, 19.24], [4.56, -7.79, 19.24], [1.64, -7.24, 19.24], [0.98, -1.57, 2.22], [0.08, -6.73, 2.22], [12.81, -4.17, 2.21], [3.72, -1.55, 2.18], [2.8, -6.7, 2.19], [1.89, -4.13, 2.21], [6.44, -1.56, 2.14], [5.54, -6.7, 2.15], [4.63, -4.13, 2.17], [9.16, -1.6, 2.16], [8.25, -6.73, 2.14], [7.35, -4.15, 2.14], [11.9, -1.6, 2.19], [10.98, -6.75, 2.18], [10.07, -4.17, 2.17], [0.07, -2.86, 4.42], [12.8, -0.29, 4.42], [11.88, -5.44, 4.41], [2.81, -2.85, 4.42], [1.9, -0.28, 4.42], [0.99, -5.43, 4.42], [5.53, -2.85, 4.4], [4.62, -0.27, 4.41], [3.72, -5.42, 4.41], [8.24, -2.86, 4.39], [7.34, -0.28, 4.39], [6.43, -5.43, 4.39], [10.98, -2.88, 4.41], [10.06, -0.3, 4.39], [9.15, -5.44, 4.39], [12.81, -4.14, 6.64], [11.88, -1.57, 6.63], [10.98, -6.72, 6.63], [1.89, -4.14, 6.66], [0.99, -1.57, 6.65], [0.08, -6.72, 6.63], [4.6, -4.14, 6.67], [3.71, -1.56, 6.66], [2.79, -6.72, 6.67], [7.33, -4.15, 6.65], [6.43, -1.57, 6.66], [5.52, -6.71, 6.66], [10.06, -4.15, 6.63], [9.15, -1.58, 6.63], [8.24, -6.73, 6.64], [11.89, -5.45, 8.82], [10.99, -2.89, 8.84], [10.07, -8.04, 8.85], [0.97, -5.39, 8.87], [0.05, -2.84, 8.86], [12.83, -8.02, 8.85], [3.7, -5.39, 8.91], [2.77, -2.79, 8.92], [1.88, -7.96, 8.89], [6.43, -5.43, 8.9], [5.52, -2.85, 8.91], [4.6, -7.98, 8.92], [9.15, -5.46, 8.86], [8.24, -2.88, 8.87], [7.33, -8.02, 8.89], [10.98, -6.78, 11.03], [10.06, -4.24, 11.02], [9.18, -1.68, 11.06], [0.1, -6.71, 11.06], [12.79, -4.16, 11.08], [11.89, -1.59, 11.09], [2.77, -6.57, 11.11], [1.85, -3.92, 11.09], [5.53, -6.69, 11.14], [4.59, -4.07, 11.13], [3.66, -1.44, 11.12], [8.27, -6.83, 11.09], [7.36, -4.22, 11.12], [6.43, -1.6, 11.13]], "top_of_the_easiest_route_A": [[12.66, -4.96, 20.65], [9.75, -4.38, 20.65], [6.84, -3.89, 20.66], [3.92, -3.42, 20.68], [0.98, -2.83, 20.67], [11.69, -2.18, 20.65], [8.79, -1.64, 20.65], [5.87, -8.88, 20.66], [2.94, -8.38, 20.68], [0.0, -7.75, 20.65], [10.72, -7.13, 20.65], [7.82, -6.62, 20.65], [4.9, -6.15, 20.67], [1.96, -5.61, 20.68], [12.35, -6.58, 22.11], [9.42, -5.96, 22.14], [6.52, -5.57, 22.13], [3.61, -5.16, 22.14], [0.66, -4.51, 22.12], [11.37, -3.78, 22.12], [8.45, -3.24, 22.14], [5.56, -2.87, 22.14], [2.63, -2.4, 22.14], [-0.32, -1.69, 22.12], [10.4, -8.71, 22.13], [7.48, -8.26, 22.13], [4.59, -7.88, 22.14], [1.64, -7.33, 22.13], [1.03, -1.68, 24.53], [0.11, -6.86, 24.51], [-0.8, -4.3, 24.51], [3.75, -1.59, 24.49], [2.85, -6.74, 24.52], [1.95, -4.21, 24.54], [6.5, -1.71, 24.45], [5.58, -6.8, 24.46], [4.66, -4.19, 24.46], [9.23, -1.82, 24.5], [8.32, -6.94, 24.47], [7.41, -4.33, 24.46], [11.92, -1.76, 24.55], [11.88, -5.52, 0.0], [10.12, -4.39, 24.54], [12.32, -6.55, 13.45], [9.4, -5.94, 13.45], [6.48, -5.54, 13.45], [3.58, -5.09, 13.44], [0.65, -4.46, 13.46], [11.35, -3.75, 13.46], [8.42, -3.22, 13.45], [5.52, -2.82, 13.45], [2.62, -2.32, 13.44], [-0.35, -1.62, 13.49], [10.37, -0.97, 13.46], [7.46, -8.24, 13.45], [4.56, -7.83, 13.49], [1.65, -7.26, 13.42], [12.66, -4.93, 14.93], [9.74, -4.36, 14.94], [6.82, -3.87, 14.93], [3.9, -3.39, 14.91], [0.98, -2.78, 14.92], [11.68, -2.16, 14.94], [8.77, -1.62, 14.94], [5.86, -1.14, 14.94], [2.93, -8.34, 14.92], [0.0, -7.71, 14.93], [10.72, -7.11, 14.93], [7.8, -6.6, 14.93], [4.88, -6.12, 14.94], [1.95, -5.56, 14.92], [12.34, -6.61, 16.35], [9.42, -6.04, 16.35], [6.5, -5.53, 16.35], [3.57, -5.01, 16.34], [0.65, -4.43, 16.34], [11.37, -3.84, 16.35], [8.44, -3.3, 16.35], [5.52, -2.79, 16.35], [2.6, -2.26, 16.34], [-0.32, -1.66, 16.35], [10.39, -1.08, 16.35], [7.47, -8.27, 16.35], [4.55, -7.76, 16.36], [1.63, -7.2, 16.34], [12.67, -4.97, 17.79], [9.75, -4.4, 17.79], [6.83, -3.88, 17.79], [3.9, -3.36, 17.8], [0.98, -2.79, 17.8], [11.7, -2.2, 17.79], [8.78, -1.65, 17.79], [5.86, -1.14, 17.8], [2.93, -8.32, 17.8], [0.0, -7.74, 17.79], [10.72, -7.15, 17.79], [7.8, -6.62, 17.79], [4.88, -6.11, 17.8], [1.95, -5.56, 17.79], [12.35, -6.62, 19.23], [9.43, -6.06, 19.24], [6.5, -5.54, 19.24], [3.58, -5.03, 19.24], [0.66, -4.45, 19.24], [11.37, -3.86, 19.23], [8.45, -3.31, 19.24], [5.53, -2.81, 19.24], [2.6, -2.27, 19.24], [-0.32, -1.68, 19.24], [10.4, -8.81, 19.24], [7.48, -8.28, 19.24], [4.56, -7.78, 19.24], [1.63, -7.22, 19.24], [0.99, -1.6, 2.22], [0.08, -6.76, 2.22], [12.82, -4.2, 2.2], [3.73, -1.58, 2.17], [2.81, -6.73, 2.18], [1.9, -4.16, 2.2], [6.45, -1.59, 2.14], [5.55, -6.73, 2.15], [4.64, -4.15, 2.16], [9.17, -1.62, 2.16], [8.26, -6.76, 2.14], [7.36, -4.17, 2.14], [11.9, -1.63, 2.19], [10.99, -6.77, 2.18], [10.07, -4.2, 2.17], [0.08, -2.92, 4.42], [12.81, -0.34, 4.42], [11.89, -5.49, 4.41], [2.83, -2.91, 4.42], [1.91, -0.34, 4.41], [1.0, -5.48, 4.41], [5.54, -2.9, 4.39], [4.64, -0.32, 4.4], [3.73, -5.48, 4.41], [8.26, -2.91, 4.39], [7.35, -0.33, 4.39], [6.45, -5.47, 4.39], [10.99, -2.92, 4.41], [10.08, -0.35, 4.4], [9.16, -5.49, 4.4], [12.83, -4.22, 6.64], [11.9, -1.64, 6.63], [10.99, -6.8, 6.64], [1.92, -4.21, 6.64], [1.0, -1.64, 6.62], [0.09, -6.78, 6.63], [4.63, -4.22, 6.66], [3.73, -1.64, 6.64], [2.82, -6.78, 6.63], [7.34, -4.22, 6.66], [6.45, -1.65, 6.64], [5.55, -6.79, 6.64], [10.08, -4.23, 6.64], [9.17, -1.66, 6.64], [8.26, -6.8, 6.64], [11.93, -5.56, 8.85], [11.0, -2.98, 8.85], [10.08, -8.13, 8.86], [1.03, -5.52, 8.85], [0.08, -2.97, 8.81], [12.84, -8.12, 8.84], [3.73, -5.52, 8.91], [2.82, -2.91, 8.89], [1.9, -8.09, 8.82], [6.45, -5.51, 8.9], [5.52, -2.91, 8.92], [4.65, -8.05, 8.82], [9.17, -5.55, 8.87], [8.26, -2.97, 8.88], [7.36, -8.1, 8.89], [11.0, -6.92, 11.02], [10.1, -4.36, 11.05], [9.19, -1.79, 11.08], [0.2, -6.88, 11.09], [12.84, -4.33, 11.07], [11.91, -1.75, 11.05], [3.31, -8.41, 11.14], [2.0, -4.17, 11.04], [0.97, -1.76, 11.1], [5.54, -6.79, 11.12], [4.63, -4.14, 11.1], [8.28, -6.9, 11.11], [7.37, -4.29, 11.13], [6.43, -1.66, 11.12]]}, "notes_on_the_results": {"doubts": ["For the Mo interstitial, at the interface: the host can rebuild around it into a structure that is 2.12 eV lower in r²SCAN, at the relaxations' settings. That was set aside, so its forms here are only metastable, and a route through rebuilt ones might have a lower top."]}, "run_times": ["search for forms and paths on the learned potential PET-MAD, 2 runs (187 to 189 atoms): 793 to 4,153 s each on 16 vCPUs (AMD EPYC).", "r²SCAN relaxations of forms, paths and saddles in the DFT code, 58 runs (129 to 189 atoms): 241 to 7,047 s each on 16 vCPUs (AMD EPYC, AMD EPYC 9755, Intel Xeon, Intel Xeon 6975P-C, Intel Xeon Platinum 8488C).", "search for forms and paths on the learned potential PET-MAD, 27 runs (127 to 189 atoms): 2 to 2,250 s each on 8 vCPUs (AMD EPYC, Intel Xeon).", "r²SCAN single point, with a search for lower electronic states, in the DFT code, 37 runs (128 to 189 atoms): 387 to 4,343 s each on 16 vCPUs (AMD EPYC, Intel Xeon, Intel Xeon 6975P-C).", "PBEsol stresses of the perfect crystal, for its lattice, in the DFT code (1 atoms): 5 s on 16 vCPUs (AMD EPYC).", "PBEsol single point, with a search for lower electronic states, in the DFT code, 8 runs (129 to 187 atoms): 28 to 39 s each on one H100.", "RPBE stresses of the perfect crystal, for its lattice, in the DFT code (1 atoms): 4 s on 16 vCPUs (AMD EPYC).", "RPBE single point, with a search for lower electronic states, in the DFT code, 7 runs (129 to 187 atoms): 20 to 43 s each on one H100.", "RPBE single point, with a search for lower electronic states, in the DFT code, 6 runs (128 to 189 atoms): 160 to 2,474 s each on 16 vCPUs (AMD EPYC, Intel Xeon).", "PBEsol single point, with a search for lower electronic states, in the DFT code, 5 runs (128 to 189 atoms): 217 to 1,201 s each on 16 vCPUs (AMD EPYC, Intel Xeon).", "r²SCAN single point, with a search for lower electronic states, in the DFT code, 3 runs (127 to 188 atoms): 39 to 62 s each on one H200.", "PBEsol single point, with a search for lower electronic states, in the DFT code, 3 runs (127 to 188 atoms): 27 to 29 s each on one H200.", "RPBE single point, with a search for lower electronic states, in the DFT code, 3 runs (127 to 188 atoms): 24 to 40 s each on one H200.", "r²SCAN relaxations of forms, paths and saddles in the DFT code, 24 runs (127 to 129 atoms): 148 to 6,823 s each on 8 vCPUs (AMD EPYC, AMD EPYC 9755, Intel Xeon).", "r²SCAN relaxations of forms, paths and saddles in the DFT code, in which at least one calculation stopped for want of memory, 2 runs: 553 to 3,922 s each on 8 vCPUs (AMD EPYC 9755).", "r²SCAN single point, with a search for lower electronic states, in the DFT code, 3 runs (129 atoms): 36 to 38 s each on one H100."]}